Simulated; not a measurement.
{"material": "P6₃/mmc MnTe(10-10) on I4₁/amd ZrSiO₄(100)", "family": "junctions of semiconductors and insulators", "design": {"substrate": "ZrSiO4", "film": "MnTe", "fit": 1}, "method": "One abrupt interface between two stoichiometric slabs in vacuum, at 0 K, with the film strained to the substrate. Indices are on the axes of each space group's standard setting. Each crystal was relaxed beforehand in r²SCAN+rVV10 in VASP. The learned potential PET-MAD ranked its faces and endings, and with D3 chose the arrangement, and but for magnetic metals and some other magnets set the film's thinning and inner displacements and each slab's far face, which DFT holds as they are. r²SCAN+rVV10 in our DFT code (PAW, 480 eV, dipole correction) relaxed up to 6 Å on each side of the interface, and the same atoms of each slab alone, for up to three pairs of endings. The values are those of the pair with the highest work of separation less the cost of its two cuts, which is the potential's less what the bare slabs gain in DFT. Band edges are those of the unstrained bulk crystals in HSE06, plus any spin–orbit shift from r²SCAN in VASP, lined up by the atoms' potentials in each slab's middle, and followed to the interface along any field there.", "check_against_measurements": {"summary": "The valence offsets were compared with published measurements on 103 pairs, whatever face was measured, and the conduction offsets on 40, many of them derived from measured gaps. They were 0.91 and 0.93 eV off (root mean square). Half of the valence offsets were within 0.38 eV, but 19 missed by over 1 eV, and the worst by 3.9 eV. Sorted afterwards, those with a face that is said to be made neutral by a partly filled plane, or with a warning of a field, did no better than predicting no change, and those with a gap of over 6 eV were about 1.2 eV off. The work and the dipole are unchecked. About a fifth of the library was added after this comparison: most of its magnets, ordered alloys and semimetals, every crystal of over 24 atoms, and those with Pr, Nd or a noble gas.", "properties": {"valence offset": {"bar": "missed, with a mean error in a change of 0.92 eV, against a bar of 0.35 and 1.76 for predicting no change", "least_change_taken_as_resolved": "0.95 eV"}, "conduction offset": {"bar": "missed, with a mean error in a change of 0.70 eV, against a bar of 0.35 and 1.42 for predicting no change", "least_change_taken_as_resolved": "0.95 eV"}}}, "warnings": ["HSE06 can miss a magnet's gap by over 1 eV. It makes those of iron(III)'s and chromium(III)'s oxides too wide, and those of manganese(II)'s compounds too narrow.", "Nothing tests how far the two crystals would react in time, or whether this interface could be grown. Other faces, endings or oxygen contents can give very different values."], "substrate": {"formula": "ZrSiO4", "space_group": "I4_1/amd", "lattice_lengths_A": [6.605, 6.605, 5.99], "face": "(100)", "cells_in_the_ending": 1, "outer_planes_before_relaxing": "O₂, Zr₂Si₂O₄ at 1.2 Å, O₂ at 2.4 Å", "on_the_relaxed_bare_face": "each element's outermost atom lies at a depth of 0.0 Å for O, 1.1 Å for Si and 1.2 Å for Zr", "hse06_gap_eV": 6.49, "r2scan_rvv10_gap_without_spin_orbit_coupling_eV": 5.27, "spin_orbit_coupling_included": true, "bare_ionisation_energy_eV": 9.0, "bare_electron_affinity_eV": 2.51}, "film": {"formula": "MnTe", "space_group": "P6_3/mmc", "lattice_lengths_A": [4.113, 4.113, 6.571], "face": "(10-10)", "cells_in_the_ending": 1, "outer_planes_before_relaxing": "Te, Mn₂ at 1.2 Å, Te at 2.4 Å", "on_the_relaxed_bare_face": "each element's outermost atom lies at a depth of 0.0 Å for Te and 1.4 Å for Mn", "space_group_note": "The group is that without the spins. The cell was relaxed in a magnetic order of lower symmetry.", "note": "The lattice lengths are the unstrained crystal's, and the bare levels the strained film's.", "hse06_gap_eV": 1.07, "r2scan_rvv10_gap_without_spin_orbit_coupling_eV": 0.75, "spin_orbit_coupling_included": true, "bare_ionisation_energy_eV": 5.22, "bare_electron_affinity_eV": 4.15}, "fit": "3 cells of MnTe(10-10) on 2 of ZrSiO₄(100), with [0001] along [010], in 79.1 Å² and 228 atoms; the film is strained by +0.5% and −2.9% in the plane and +1.1% along its normal", "values": {"valence_offset_eV": 4.37, "conduction_offset_eV": -1.05, "work_of_separation_J_per_m2": 0.32, "shortest_distance_across_A": 2.09, "interface_dipole_eV": 0.59, "alignment": "straddling (type I), with the lower conduction edge in MnTe and the higher valence edge in MnTe"}, "standard_errors": {}, "definitions": {"valence_offset_eV": "The film's valence edge less the substrate's.", "conduction_offset_eV": "The film's conduction edge less the substrate's.", "work_of_separation_J_per_m2": "The energy to part the interface into two relaxed slabs, with the film still strained.", "shortest_distance_across_A": "The shortest distance between an atom of the substrate and one of the film.", "interface_dipole_eV": "How far joining raises the film's levels against the substrate's, from where a common vacuum level puts them."}, "search": ["the learned potential PET-MAD, with D3's dispersion, relaxed 32 placings, and has a work of separation of 0.43 J/m² for this one", "ZrSiO₄ ends, before relaxing and in one cell of its face, in O₂, Zr₂Si₂O₄ at 1.2 Å, O₂ at 2.4 Å", "MnTe ends, before relaxing and in one cell of its face, in Te, Mn₂ at 1.2 Å, Te at 2.4 Å", "the potential has no spin, and was given Mg in place of Mn"], "other_endings": [], "bonding": "shortest distance across 2.09 Å (Mn–O, the film's atom first); contacts within 1.17 times their covalent radii and 0.7 Å of both atoms' shortest: Mn–O 2.5 per nm² at 2.09–2.11 Å, Te–Zr 3.8 per nm² at 3.49–3.60 Å", "magnetism": ["bulk MnTe is antiferromagnetic, with 4.3 µB on Mn, which came lowest from 6 collinear starts in VASP's r²SCAN before it was relaxed, by 33 meV for each magnetic atom; longer and non-collinear orders weren't tried, and the real crystal's may differ", "in our DFT code's spheres, which differ from VASP's, its magnetic atoms nearest the interface have 4.0 µB on Mn, against 4.3 µB on Mn at the bare face; inside the slab they have 4.3 µB on Mn", "MnTe's cells are counted as magnetic ones, and its slab's moments needn't cancel", "MnTe's spin–orbit shifts are for one arbitrary direction of its spins", "with spins started as in the bulk, the joined cell has 0.0 µB, and its parts 0.0"], "moments_of_the_structures_atoms_bohr_magnetons": [0.0, 0.0, -0.0, -0.0, -0.0, -0.0, 0.0, 0.0, 0.0, 0.0, 0.0, 0.0, 0.0, 0.0, -0.0, -0.0, -0.0, -0.0, 0.0, 0.0, 0.0, 0.0, 0.0, 0.0, 0.0, 0.0, -0.0, 0.0, -0.0, -0.0, 0.0, 0.0, 0.0, 0.0, 0.0, 0.0, -0.0, 0.0, -0.0, 0.0, -0.0, 0.0, -0.0, 0.0, -0.0, 0.0, 0.0, -0.0, -0.0, 0.0, -0.0, 0.0, -0.0, 0.0, 0.0, -0.0, -0.0, 0.0, 0.0, -0.0, -0.0, 0.0, -0.0, 0.0, -0.0, 0.0, 0.0, -0.0, 0.0, -0.0, 0.03, -0.03, 0.0, 0.0, -0.0, -0.0, -0.0, -0.0, 0.0, 0.0, 0.0, 0.0, 0.0, 0.0, 0.0, 0.0, -0.0, -0.0, -0.0, -0.0, 0.0, 0.0, 0.0, 0.0, 0.0, 0.0, 0.0, 0.0, -0.0, -0.0, -0.0, -0.0, 0.0, 0.0, 0.0, 0.0, 0.0, 0.0, 0.0, -0.0, -0.0, 0.0, 0.0, -0.0, 0.0, 0.0, 0.0, 0.0, 0.0, 0.0, -0.0, 0.0, 0.0, -0.0, -0.0, 0.0, -0.0, 0.0, -0.0, 0.0, 0.0, -0.0, 0.0, -0.0, -0.0, 0.0, 0.0, -0.0, 0.0, -0.0, 0.0, -0.0, -0.0, 0.0, -0.0, 4.38, -4.38, -0.0, 0.0, 4.36, -4.36, -0.0, -0.0, 4.33, -4.33, 0.0, 0.0, 4.33, -4.33, 0.0, 0.0, 4.33, -4.33, -0.0, -0.0, 4.34, -4.32, -0.0, -0.01, 4.24, -4.25, 0.02, 0.0, 4.38, -4.38, -0.0, 0.0, 4.36, -4.36, -0.0, 0.0, 4.33, -4.33, -0.0, 0.0, 4.33, -4.33, 0.0, -0.0, 4.33, -4.33, 0.0, 0.0, 4.32, -4.34, 0.0, 0.01, 4.0, -3.96, -0.02, 0.0, 4.38, -4.38, -0.0, 0.0, 4.36, -4.36, -0.0, -0.0, 4.33, -4.33, 0.0, 0.0, 4.33, -4.33, -0.0, 0.0, 4.33, -4.33, 0.0, 0.0, 4.27, -4.27, -0.0, 0.0, 4.26, -4.25, 0.0], "structure": {"cell_A": [[0.0, 6.605, 0.0], [-11.979, 0.0, 0.0], [0.0, 0.0, 60.48]], "symbols": "O O Zr Zr Si Si O O O O O O O O Zr Zr Si Si O O O O O O O O Zr Zr Si Si O O O O O O O O Zr Zr Si Si O O O O O O O O Zr Zr Si Si O O O O O O O O Zr Zr Si Si O O O O O O O O Zr Zr Si Si O O O O O O O O Zr Zr Si Si O O O O O O O O Zr Zr Si Si O O O O O O O O Zr Zr Si Si O O O O O O O O Zr Zr Si Si O O O O O O O O Zr Zr Si Si O O O O O O Te Mn Mn Te Te Mn Mn Te Te Mn Mn Te Te Mn Mn Te Te Mn Mn Te Te Mn Mn Te Te Mn Mn Te Te Mn Mn Te Te Mn Mn Te Te Mn Mn Te Te Mn Mn Te Te Mn Mn Te Te Mn Mn Te Te Mn Mn Te Te Mn Mn Te Te Mn Mn Te Te Mn Mn Te Te Mn Mn Te Te Mn Mn Te Te Mn Mn Te Te Mn Mn Te", "substrate_atoms": 144, "positions_from_the_learned_potential_A": [[-1.24, 3.3, 7.51], [-0.26, 6.6, 7.51], [-4.56, 6.6, 8.73], [-2.92, 3.3, 8.73], [-6.02, 3.3, 8.57], [-1.47, 6.6, 8.57], [-4.88, 2.11, 8.55], [-2.6, 1.19, 8.55], [-4.88, 4.49, 8.55], [-2.6, 5.41, 8.55], [-0.49, 6.6, 9.92], [-1.01, 3.3, 9.92], [-4.09, 6.6, 10.77], [-3.4, 3.3, 10.77], [-1.48, 3.3, 11.98], [-6.01, 6.61, 11.98], [-3.0, 6.6, 11.98], [-4.48, 3.3, 11.98], [-1.93, 5.38, 11.99], [-5.55, 4.52, 11.99], [-1.93, 1.22, 11.99], [-5.55, 2.08, 11.99], [-3.42, 3.3, 13.2], [-4.07, 0.0, 13.2], [-1.07, 3.3, 14.07], [-0.42, 0.0, 14.07], [-4.49, 0.0, 15.29], [-2.99, 3.3, 15.29], [-5.99, 3.3, 15.29], [-1.5, 0.0, 15.29], [-4.92, 2.08, 15.29], [-2.57, 1.22, 15.29], [-4.92, 4.52, 15.29], [-2.57, 5.39, 15.29], [-0.42, 0.0, 16.5], [-1.07, 3.3, 16.5], [-4.07, 0.0, 17.37], [-3.42, 3.3, 17.37], [-1.5, 3.3, 18.59], [-5.99, 0.0, 18.59], [-2.99, 0.0, 18.59], [-4.49, 3.3, 18.59], [-1.92, 5.39, 18.59], [-5.57, 4.52, 18.59], [-1.92, 1.22, 18.59], [-5.57, 2.08, 18.59], [-3.42, 3.3, 19.81], [-4.07, 0.0, 19.81], [-1.07, 3.3, 20.67], [-0.42, 0.0, 20.67], [-4.48, 6.6, 21.87], [-3.0, 3.31, 21.87], [-6.0, 3.31, 21.89], [-1.49, 6.6, 21.89], [-4.92, 2.09, 21.92], [-2.56, 1.22, 21.92], [-4.92, 4.52, 21.89], [-2.57, 5.39, 21.89], [-0.41, 6.58, 23.11], [-1.07, 3.32, 23.12], [-4.07, 6.52, 24.01], [-3.41, 3.4, 24.01], [-1.5, 3.28, 25.14], [-5.99, 0.03, 25.14], [-3.0, 6.57, 25.24], [-4.49, 3.34, 25.24], [-1.86, 5.4, 25.34], [-5.63, 4.51, 25.33], [-1.96, 1.22, 25.1], [-5.53, 2.09, 25.08], [-3.41, 3.38, 26.46], [-4.08, 6.54, 26.46], [-7.23, 3.3, 7.51], [-6.25, 6.6, 7.51], [-10.55, 6.6, 8.73], [-8.91, 3.3, 8.73], [-0.03, 3.3, 8.57], [-7.46, 6.6, 8.57], [-10.87, 2.11, 8.55], [-8.59, 1.19, 8.55], [-10.87, 4.49, 8.55], [-8.59, 5.41, 8.55], [-6.48, 6.6, 9.92], [-7.0, 3.3, 9.92], [-10.08, 6.6, 10.77], [-9.39, 3.3, 10.77], [-7.47, 3.3, 11.98], [-0.02, 6.61, 11.98], [-8.99, 6.6, 11.98], [-10.47, 3.3, 11.98], [-7.92, 5.38, 11.99], [-11.54, 4.52, 11.99], [-7.92, 1.22, 11.99], [-11.54, 2.08, 11.99], [-9.41, 3.3, 13.2], [-10.06, 0.0, 13.2], [-7.06, 3.3, 14.07], [-6.41, 0.0, 14.07], [-10.48, 0.0, 15.29], [-8.98, 3.3, 15.29], [0.0, 3.3, 15.29], [-7.49, 0.0, 15.29], [-10.91, 2.08, 15.29], [-8.56, 1.22, 15.29], [-10.91, 4.52, 15.29], [-8.56, 5.39, 15.29], [-6.41, 0.0, 16.5], [-7.06, 3.3, 16.5], [-10.06, 0.0, 17.37], [-9.41, 3.3, 17.37], [-7.49, 3.3, 18.59], [0.0, 0.0, 18.59], [-8.98, 0.0, 18.59], [-10.48, 3.3, 18.59], [-7.91, 5.39, 18.59], [-11.56, 4.52, 18.59], [-7.91, 1.22, 18.59], [-11.56, 2.08, 18.59], [-9.41, 3.3, 19.81], [-10.06, 0.0, 19.81], [-7.06, 3.3, 20.67], [-6.41, 0.0, 20.67], [-10.47, 6.6, 21.86], [-9.0, 3.31, 21.86], [-11.98, 3.3, 21.88], [-7.49, 0.0, 21.88], [-10.92, 2.08, 21.89], [-8.55, 1.23, 21.89], [-10.92, 4.52, 21.87], [-8.55, 5.39, 21.87], [-6.41, 6.59, 23.11], [-7.08, 3.34, 23.11], [-10.02, 6.59, 23.92], [-9.46, 3.32, 23.93], [-7.54, 3.31, 25.13], [-11.92, 6.6, 25.13], [-9.03, 6.6, 25.24], [-10.44, 3.31, 25.25], [-7.86, 5.44, 25.28], [-11.6, 4.47, 25.29], [-7.92, 1.21, 25.22], [-11.55, 2.1, 25.24], [-9.24, 3.39, 26.32], [-10.22, 6.52, 26.31], [-1.67, 4.96, 52.97], [-11.65, 3.47, 51.55], [-11.65, 6.45, 51.55], [-1.67, 1.66, 50.46], [-11.66, 4.96, 49.07], [-1.67, 3.29, 47.88], [-1.68, 0.02, 47.89], [-3.67, 1.66, 46.62], [-1.67, 4.96, 45.44], [-11.66, 3.31, 44.23], [-11.66, 0.0, 44.23], [-1.67, 1.66, 43.02], [-11.66, 4.96, 41.84], [-1.67, 3.31, 40.63], [-1.67, 0.0, 40.63], [-3.67, 1.66, 39.41], [-1.67, 4.96, 38.24], [-11.66, 3.31, 37.03], [-11.66, 0.0, 37.03], [-1.67, 1.66, 35.81], [-11.66, 4.96, 34.64], [-1.79, 3.33, 33.23], [-1.81, 0.03, 33.3], [-3.69, 1.66, 31.93], [-1.81, 4.9, 30.55], [-11.71, 3.16, 29.97], [-11.68, 0.06, 29.97], [-1.41, 1.52, 28.23], [-5.66, 4.96, 52.97], [-3.66, 3.47, 51.55], [-3.66, 6.45, 51.55], [-5.66, 1.66, 50.46], [-3.67, 4.96, 49.07], [-5.67, 3.29, 47.88], [-5.67, 0.02, 47.89], [-7.66, 1.66, 46.62], [-5.67, 4.96, 45.44], [-3.67, 3.31, 44.23], [-3.67, 0.0, 44.23], [-5.67, 1.66, 43.02], [-3.67, 4.96, 41.84], [-5.67, 3.31, 40.63], [-5.67, 0.0, 40.63], [-7.66, 1.66, 39.41], [-5.67, 4.96, 38.24], [-3.67, 3.31, 37.03], [-3.67, 0.0, 37.03], [-5.67, 1.66, 35.81], [-3.67, 4.96, 34.64], [-5.54, 3.26, 33.36], [-5.55, 6.61, 33.25], [-7.6, 1.69, 32.29], [-5.55, 5.03, 30.36], [-3.64, 3.23, 28.44], [-3.9, 0.12, 28.43], [-6.13, 1.82, 28.14], [-9.65, 4.96, 52.97], [-7.66, 3.47, 51.55], [-7.66, 6.45, 51.55], [-9.66, 1.66, 50.46], [-7.66, 4.96, 49.07], [-9.66, 3.29, 47.88], [-9.66, 0.02, 47.89], [-11.66, 1.66, 46.62], [-9.66, 4.96, 45.44], [-7.66, 3.31, 44.23], [-7.66, 0.0, 44.23], [-9.66, 1.66, 43.02], [-7.66, 4.96, 41.84], [-9.66, 3.31, 40.63], [-9.66, 0.0, 40.63], [-11.66, 1.66, 39.41], [-9.66, 4.96, 38.24], [-7.66, 3.31, 37.03], [-7.66, 0.0, 37.03], [-9.66, 1.66, 35.81], [-7.66, 4.96, 34.64], [-9.67, 3.32, 33.44], [-9.65, 6.6, 33.44], [-11.71, 1.63, 32.33], [-9.67, 4.97, 31.05], [-7.74, 3.26, 29.92], [-7.7, 0.16, 29.91], [-9.73, 1.65, 28.77]], "relaxed_positions_A": [[-1.24, 3.3, 7.51], [-0.26, 6.6, 7.51], [-4.56, 6.6, 8.73], [-2.92, 3.3, 8.73], [-6.02, 3.3, 8.57], [-1.47, 6.6, 8.57], [-4.88, 2.11, 8.55], [-2.6, 1.19, 8.55], [-4.88, 4.49, 8.55], [-2.6, 5.41, 8.55], [-0.49, 6.6, 9.92], [-1.01, 3.3, 9.92], [-4.09, 6.6, 10.77], [-3.4, 3.3, 10.77], [-1.48, 3.3, 11.98], [-6.01, 6.61, 11.98], [-3.0, 6.6, 11.98], [-4.48, 3.3, 11.98], [-1.93, 5.38, 11.99], [-5.55, 4.52, 11.99], [-1.93, 1.22, 11.99], [-5.55, 2.08, 11.99], [-3.42, 3.3, 13.2], [-4.07, 0.0, 13.2], [-1.07, 3.3, 14.07], [-0.42, 0.0, 14.07], [-4.49, 0.0, 15.29], [-2.99, 3.3, 15.29], [-5.99, 3.3, 15.29], [-1.5, 0.0, 15.29], [-4.92, 2.08, 15.29], [-2.57, 1.22, 15.29], [-4.92, 4.52, 15.29], [-2.57, 5.39, 15.29], [-0.42, 0.0, 16.5], [-1.07, 3.3, 16.5], [-4.07, 0.0, 17.37], [-3.42, 3.3, 17.37], [-1.5, 3.3, 18.59], [-5.99, 0.0, 18.59], [-2.99, 0.0, 18.59], [-4.49, 3.3, 18.59], [-1.92, 5.39, 18.59], [-5.57, 4.52, 18.59], [-1.92, 1.22, 18.59], [-5.57, 2.08, 18.59], [-3.42, 3.3, 19.81], [-4.07, 0.0, 19.81], [-1.07, 3.3, 20.67], [-0.42, 0.0, 20.67], [-4.48, 6.6, 21.9], [-3.01, 3.31, 21.9], [-6.0, 3.3, 21.9], [-1.49, 6.61, 21.9], [-4.92, 2.09, 21.92], [-2.56, 1.22, 21.92], [-4.92, 4.52, 21.89], [-2.57, 5.39, 21.89], [-0.4, 6.58, 23.11], [-1.08, 3.32, 23.12], [-4.06, 6.5, 24.0], [-3.41, 3.41, 24.01], [-1.51, 3.28, 25.18], [-5.98, 0.03, 25.17], [-3.0, 6.58, 25.25], [-4.48, 3.34, 25.25], [-1.86, 5.41, 25.36], [-5.63, 4.51, 25.35], [-1.96, 1.22, 25.08], [-5.52, 2.09, 25.06], [-3.39, 3.36, 26.46], [-4.11, 6.56, 26.45], [-7.23, 3.3, 7.51], [-6.25, 6.6, 7.51], [-10.55, 6.6, 8.73], [-8.91, 3.3, 8.73], [-0.03, 3.3, 8.57], [-7.46, 6.6, 8.57], [-10.87, 2.11, 8.55], [-8.59, 1.19, 8.55], [-10.87, 4.49, 8.55], [-8.59, 5.41, 8.55], [-6.48, 6.6, 9.92], [-7.0, 3.3, 9.92], [-10.08, 6.6, 10.77], [-9.39, 3.3, 10.77], [-7.47, 3.3, 11.98], [-0.02, 6.61, 11.98], [-8.99, 6.6, 11.98], [-10.47, 3.3, 11.98], [-7.92, 5.38, 11.99], [-11.54, 4.52, 11.99], [-7.92, 1.22, 11.99], [-11.54, 2.08, 11.99], [-9.41, 3.3, 13.2], [-10.06, 0.0, 13.2], [-7.06, 3.3, 14.07], [-6.41, 0.0, 14.07], [-10.48, 0.0, 15.29], [-8.98, 3.3, 15.29], [0.0, 3.3, 15.29], [-7.49, 0.0, 15.29], [-10.91, 2.08, 15.29], [-8.56, 1.22, 15.29], [-10.91, 4.52, 15.29], [-8.56, 5.39, 15.29], [-6.41, 0.0, 16.5], [-7.06, 3.3, 16.5], [-10.06, 0.0, 17.37], [-9.41, 3.3, 17.37], [-7.49, 3.3, 18.59], [0.0, 0.0, 18.59], [-8.98, 0.0, 18.59], [-10.48, 3.3, 18.59], [-7.91, 5.39, 18.59], [-11.56, 4.52, 18.59], [-7.91, 1.22, 18.59], [-11.56, 2.08, 18.59], [-9.41, 3.3, 19.81], [-10.06, 0.0, 19.81], [-7.06, 3.3, 20.67], [-6.41, 0.0, 20.67], [-10.47, 6.6, 21.88], [-9.0, 3.31, 21.89], [-11.98, 3.3, 21.89], [-7.49, 0.0, 21.89], [-10.92, 2.08, 21.89], [-8.55, 1.23, 21.89], [-10.91, 4.52, 21.87], [-8.55, 5.39, 21.87], [-6.4, 6.59, 23.12], [-7.09, 3.34, 23.11], [-10.01, 6.57, 23.93], [-9.46, 3.34, 23.94], [-7.54, 3.31, 25.17], [-11.92, 6.61, 25.16], [-9.02, 6.6, 25.25], [-10.45, 3.31, 25.26], [-7.86, 5.45, 25.31], [-11.61, 4.47, 25.31], [-7.92, 1.21, 25.2], [-11.55, 2.1, 25.22], [-9.25, 3.37, 26.33], [-10.22, 6.55, 26.32], [-1.66, 4.95, 52.78], [-11.65, 3.46, 51.35], [-11.65, 6.44, 51.35], [-1.67, 1.65, 50.27], [-11.65, 4.95, 48.88], [-1.67, 3.28, 47.69], [-1.67, 0.02, 47.69], [-3.67, 1.65, 46.42], [-1.67, 4.95, 45.25], [-11.65, 3.3, 44.03], [-11.65, -0.0, 44.03], [-1.67, 1.65, 42.82], [-11.65, 4.95, 41.65], [-1.67, 3.3, 40.43], [-1.67, -0.0, 40.43], [-3.67, 1.65, 39.22], [-1.67, 4.95, 38.05], [-11.65, 3.3, 36.83], [-11.65, -0.0, 36.83], [-1.67, 1.65, 35.62], [-11.65, 4.95, 34.45], [-1.78, 3.33, 33.1], [-1.81, 0.03, 33.2], [-3.69, 1.66, 31.86], [-1.77, 4.86, 30.48], [-11.68, 3.14, 29.96], [-11.69, 0.06, 29.97], [-1.42, 1.49, 28.24], [-5.66, 4.95, 52.78], [-3.66, 3.46, 51.35], [-3.66, 6.44, 51.35], [-5.66, 1.65, 50.27], [-3.67, 4.95, 48.88], [-5.67, 3.28, 47.69], [-5.67, 0.02, 47.69], [-7.66, 1.65, 46.42], [-5.66, 4.95, 45.25], [-3.67, 3.3, 44.03], [-3.67, -0.0, 44.03], [-5.66, 1.65, 42.82], [-3.67, 4.95, 41.65], [-5.66, 3.3, 40.43], [-5.66, -0.0, 40.43], [-7.66, 1.65, 39.22], [-5.66, 4.95, 38.05], [-3.67, 3.3, 36.83], [-3.67, -0.0, 36.83], [-5.66, 1.65, 35.62], [-3.67, 4.95, 34.45], [-5.54, 3.24, 33.27], [-5.55, 6.6, 33.16], [-7.6, 1.68, 32.2], [-5.57, 5.05, 30.26], [-3.62, 3.26, 28.55], [-3.94, 0.14, 28.52], [-6.12, 1.85, 28.14], [-9.65, 4.95, 52.78], [-7.66, 3.46, 51.35], [-7.66, 6.44, 51.35], [-9.66, 1.65, 50.27], [-7.66, 4.95, 48.88], [-9.66, 3.28, 47.69], [-9.66, 0.02, 47.69], [-11.65, 1.65, 46.42], [-9.66, 4.95, 45.25], [-7.66, 3.3, 44.03], [-7.66, -0.0, 44.03], [-9.66, 1.65, 42.82], [-7.66, 4.95, 41.65], [-9.66, 3.3, 40.43], [-9.66, -0.0, 40.43], [-11.65, 1.65, 39.22], [-9.66, 4.95, 38.05], [-7.66, 3.3, 36.83], [-7.66, -0.0, 36.83], [-9.66, 1.65, 35.62], [-7.66, 4.95, 34.45], [-9.67, 3.33, 33.32], [-9.65, 6.58, 33.33], [-11.71, 1.62, 32.25], [-9.67, 4.97, 30.96], [-7.74, 3.25, 29.92], [-7.71, 0.17, 29.89], [-9.73, 1.65, 28.81]], "largest_force_eV_per_A": 0.05}, "run_times": ["structure search with the learned potential PET-MAD and D3 (228 atoms): 706 s on 16 vCPUs (AMD EPYC).", "r²SCAN+rVV10 potentials and edges of a bulk crystal in our DFT code, 2 runs (4 to 12 atoms): 5 to 6 s each on 16 vCPUs (AMD EPYC).", "HSE06 band edges of a bulk crystal in our DFT code, 2 runs (4 to 12 atoms): 9 to 14 s each on 16 vCPUs (AMD EPYC).", "r²SCAN+rVV10 relaxation of a slab in our DFT code (228 atoms): 2,098 s on 60 vCPUs (Intel Xeon).", "r²SCAN+rVV10 single point of a slab in our DFT code (228 atoms): 366 s on 60 vCPUs (Intel Xeon).", "r²SCAN+rVV10 relaxation of a slab in our DFT code, 2 runs (84 to 144 atoms): 103 to 442 s each on 16 vCPUs (AMD EPYC).", "r²SCAN+rVV10 single point of a slab in our DFT code, 2 runs (84 to 144 atoms): 44 to 123 s each on 16 vCPUs (AMD EPYC)."]}